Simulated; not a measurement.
{"formula": "NaAtO3", "space_group": "Pnma", "property": "Bader charges", "method": {"name": "r²SCAN, with Bader's analysis of the density", "program": "our DFT code", "known_error": "In our tests on over 100 crystals, our DFT code's and VASP's mean charges of an element differed by 0.01 e in the median, and by about 0.3 e at most, in perchlorates, where our DFT code's match a calculation with all the electrons."}, "notes": ["A Bader charge is not an oxidation state: in a salt it's usually smaller, and in an alloy it also counts how the atoms share the space.", "Our own script averages the atoms' charges, and gives any maximum of the density on a bond between two like atoms of a non-metal or metalloid to those atoms.", "The values leave out spin–orbit coupling.", "The remaining notes are on the crystal's structure and ground state.", "Nearly all the compounds of At from which the hull is built are copies of like elements' compounds, so a missing competing phase is likelier than usual.", "Spin–orbit coupling, left out unless a result names it, is strong in At. In our r²SCAN tests it raised four astatides' formation energies by 0.2 eV per At atom, lowered KAtF₄'s by as much, and narrowed the astatides' gaps by up to 0.9 eV.", "The gap in r²SCAN is typically 20 to 30% too narrow, by our tests.", "With spin–orbit coupling a gap in r²SCAN is usually too narrow, so it needn't be nearer the real one than the gap without."], "structure": {"cell": {"a": 6.336, "b": 7.615, "c": 5.858}, "sites": [["Na", "4a", 0, 0, 0], ["At", "4c", 0.0218, 0.25, 0.4992], ["O", "4c", 0.4011, 0.25, 0.6996], ["O", "8d", 0.1577, 0.5699, 0.6411]], "relaxed_in": "r²SCAN", "starting_structure": "a guess, made by putting other elements into another crystal's structure, with its cell estimated from like compounds, by learned potentials and a fit to DFT's volumes"}, "values": {"mean_charges_e": {"Na": 0.88, "At": 2.65, "O": -1.18}, "mean_basin_volumes_Å3": {"Na": 7.8, "At": 17.2, "O": 15.2}}, "ground_state": {"method": "r²SCAN", "program": "our DFT code", "energy_above_hull_meV_per_atom": 0, "magnetic_order": "none"}, "run_times": {"this_property": ["Our DFT code, r²SCAN single point with Bader charges (20 atoms, 150 k-points): 43 s on 4 vCPUs (Intel Xeon)."]}}